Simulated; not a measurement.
{"property": "nucleation of a metal on a surface: a small cluster, flat against heaped", "metal": "Cu", "atoms": 4, "substrate": "Al(111)", "series": ["Cu clusters on Al(111), by the number of atoms", "Clusters of 4 atoms on Al(111), by the metal", "Clusters of 4 Cu atoms, by the substrate"], "slab": "The slab was cut from the bulk crystal, and its lowest 32 atoms are held. Its cell has 64 atoms.", "method": "Plane-wave PAW DFT, with a dipole correction, a 3×3 k-mesh and 0.15 eV of Gaussian smearing, from which the energies are extrapolated to none. r²SCAN+rVV10 (cutoff 450 eV) chose the structures. RPBE (420 eV) and PBEsol (420 eV) relaxed those again wherever they give a value, with no wider search. Each of these has its own lattice constant. In the DFT code each final energy had a search for lower electronic states with collinear spins, which doesn't try every magnetic order. There is no spin–orbit, zero-point or thermal term, and no vibrations were calculated. The free atom is in each method's lowest state, which needn't be the real atom's.", "search": "The learned potentials PET-MAD-S v1.6.0 and PET-OMat-S v1.0.0 (with D3) relaxed 200 random, grown and altered starts, and any that split or came within 4.3 Å of its periodic image was dropped. r²SCAN+rVV10 at 450 eV on a 2×2 k-mesh shifted off Γ began to relax 15 of their low structures, and went on with 6, of which 4 had the full settings. A potential also chose some of the relaxations' steps, but every structure here ends on DFT's own forces (at most 0.06 eV/Å, or 0.08 in the other relaxed methods).", "definitions": "A cluster is heaped if an atom sits on top of others, or stands over 1.2 Å above one and clearly further from the slab, so an upright one counts. Any other is called flat, and can be tilted, puckered or even three-dimensional. Either may be a saddle. One under which a bond of the slab has parted counts apart, as reacted. Reactions, alloying and defects weren't searched for. But for their difference, the energies are of the lower of flat and heaped, and a positive binding is a gain.", "known_errors": "This method missed our own marks against measurements. In r²SCAN+rVV10, dimers' binding on metals had a median error of 47% (0.09 eV; always guessing the measured median gives 34%), too strong in 6 of 14, with the right sign in 10 of 11 changes over 0.1 eV. Lone atoms' binding, nearly all on metals, had a median error of 26% (0.53 eV; always guessing the measured median gives 15%), too strong in 21 of 26, with the right sign in 48 of 62 changes over 0.1 eV. Whether the flat cluster of six is the lower gave the observed wetting in 50 of 59 pairs, and wrongly said 'wets' in 9 and 'does not wet' in 0, while guessing that metals alone are wetted gets 50. No nitride, silica or passivated face was among these. A search of twice the effort from another seed, on 25 random pairs of this sort, ended over 0.1 eV lower for 8 of 129 structures and as much higher for 1 (by at most 1.2 eV, or 11% of that one's binding against free atoms). It found 6 forms that the first hadn't, and missed 3. With a denser mesh (and a metal one layer thicker) or a wider sheet, the binding per atom of 12 clusters of four against free atoms moved by at most 0.09 eV (2%). Heaped less flat moved by at most 0.11 eV (10% of its mean size), but for one case whose new search missed the lowest heap, by 2.0 eV.", "energies_eV": {"heaped less flat, for the whole cluster (positive if flat is lower)": {"r²SCAN+rVV10": 0.85, "RPBE": 0.65, "PBEsol": 0.88}, "binding per atom, against lone adatoms": {"r²SCAN+rVV10": 0.49, "RPBE": 0.33, "PBEsol": 0.46}, "binding of the last atom, against a lone adatom": {"r²SCAN+rVV10": 0.67, "RPBE": 0.43, "PBEsol": 0.64}, "energy per atom over the bulk metal": {"r²SCAN+rVV10": 0.57, "RPBE": 0.26, "PBEsol": 0.46}, "binding per atom, against free atoms": {"r²SCAN+rVV10": 3.57, "RPBE": 2.77, "PBEsol": 3.61}, "binding against two clusters, of 2 and 2 atoms": {"r²SCAN+rVV10": 0.99, "RPBE": 0.65, "PBEsol": 0.93}}, "agreement_on_the_sign": {"heaped less flat, for the whole cluster (positive if flat is lower)": "all 3 methods agree", "binding per atom, against lone adatoms": "all 3 methods agree"}, "structures_in_r²SCAN+rVV10": {"surface_cell_ang": [[11.28, 0.0], [5.64, 9.77]], "flat": {"shape": "planar", "raised_atoms": 0, "distances_between_neighbours_ang": [2.43, 2.47, 2.47, 2.47, 2.47], "each_atom's_nearest_in_the_slab_ang": ["Al 2.45, Al 2.46, Al 2.48", "Al 2.45, Al 2.46, Al 2.48", "Al 2.40, Al 2.40, Al 2.51", "Al 2.38, Al 2.45, Al 2.46"], "heights_over_the_clean_slab's_highest_atom_but_H_ang": [1.73, 1.72, 1.73, 1.7], "largest_move_of_a_slab_atom_but_H_ang": 0.26, "atoms'_Hirshfeld_moments_muB": [0.0, 0.0, 0.0, 0.0], "moment_of_the_cell_muB": 0.0, "work_function_eV": 4.26, "binding_within_the_cluster_lifted_off_and_frozen_eV": 6.49, "binding_of_that_frozen_cluster_to_the_slab_eV": 7.79, "distance_to_its_periodic_image_ang": 7.9, "atoms_from_its_middle_ang": ["Cu -0.61 -1.05 0.01", "Cu 0.61 1.05 0.00", "Cu 1.86 -1.07 0.01", "Cu -1.86 1.07 -0.02"], "nearest_slab_atoms_ang": ["Al -0.68 0.39 -1.97", "Al 2.24 0.51 -1.75", "Al 0.68 -2.19 -1.76", "Al -3.57 0.41 -1.65", "Al -2.13 2.89 -1.65", "Al -2.18 -2.07 -1.62", "Al 0.71 2.92 -1.62", "Al 3.54 -2.04 -1.58"]}, "heaped": {"shape": "three-dimensional", "raised_atoms": 1, "distances_between_neighbours_ang": [2.37, 2.37, 2.37, 2.49, 2.49, 2.49], "each_atom's_nearest_in_the_slab_ang": ["Al 2.43, Al 2.43, Al 2.47", "Al 2.43, Al 2.43, Al 2.47", "Al 4.08", "Al 2.43, Al 2.43, Al 2.47"], "heights_over_the_clean_slab's_highest_atom_but_H_ang": [1.74, 1.74, 3.62, 1.74], "largest_move_of_a_slab_atom_but_H_ang": 0.16, "atoms'_Hirshfeld_moments_muB": [0.0, 0.0, 0.0, 0.0], "moment_of_the_cell_muB": 0.0, "work_function_eV": 3.95, "binding_within_the_cluster_lifted_off_and_frozen_eV": 5.98, "binding_of_that_frozen_cluster_to_the_slab_eV": 7.45, "distance_to_its_periodic_image_ang": 8.8, "atoms_from_its_middle_ang": ["Cu -1.25 -0.72 -0.47", "Cu 0.00 1.44 -0.47", "Cu 0.00 0.00 1.41", "Cu 1.25 -0.72 -0.47"], "nearest_slab_atoms_ang": ["Al 0.00 -1.77 -2.27", "Al 1.53 0.89 -2.27", "Al -1.53 0.88 -2.27", "Al -2.86 -1.65 -2.08", "Al 0.00 3.31 -2.08", "Al 2.87 -1.65 -2.08"]}}, "lone_adatom": {"binding_against_the_free_atom_eV": {"r²SCAN+rVV10": 3.08, "RPBE": 2.45, "PBEsol": 3.16}, "in_r²SCAN+rVV10": {"each_atom's_nearest_in_the_slab_ang": ["Al 2.39, Al 2.39, Al 2.39"], "heights_over_the_clean_slab's_highest_atom_but_H_ang": [1.68], "largest_move_of_a_slab_atom_but_H_ang": 0.1, "atoms'_Hirshfeld_moments_muB": [0.0], "moment_of_the_cell_muB": 0.0, "work_function_eV": 4.08}}, "free_atom's_unpaired_electrons": {"r²SCAN+rVV10": 1.0, "RPBE": 1.0, "PBEsol": 1.0}, "bulk_metal_cohesive_energy_eV": {"r²SCAN+rVV10": 4.14, "RPBE": 3.04, "PBEsol": 4.08}, "clean_slab_in_r²SCAN+rVV10": {"work_function_eV": 4.14}, "other_runs": "Those of the lone adatom, the clean slab and the other references are in this pair's record of two atoms, and each smaller cluster's in its own.", "run_times": ["search for a cluster's structures on the learned potential PET-MAD-S v1.6.0 (68 atoms): 403 s on 8 vCPUs (AMD EPYC).", "search for a cluster's structures on the learned potential PET-OMat-S v1.0.0 (68 atoms): 243 s on 8 vCPUs (AMD EPYC).", "r²SCAN+rVV10 points of a first look at a cluster (first steps chosen on PET-MAD-S v1.6.0, corrected to them), in the DFT code, 9 runs (68 atoms): 61 to 124 s each on 8 vCPUs (Intel Xeon).", "r²SCAN+rVV10 points of a first look at a cluster (first steps chosen on PET-OMat-S v1.0.0, corrected to them), in the DFT code, 6 runs (68 atoms): 34 to 82 s each on 8 vCPUs (AMD EPYC, Intel Xeon).", "r²SCAN+rVV10 points that relax a cluster, with the search for lower states (first steps chosen on PET-MAD-S v1.6.0, corrected to them), in the DFT code, 2 runs (68 atoms): 156 to 396 s each on 16 vCPUs (AMD EPYC, Intel Xeon).", "r²SCAN+rVV10 points that relax a cluster, with the search for lower states (first steps chosen on PET-OMat-S v1.0.0, corrected to them), in the DFT code, 2 runs (68 atoms): 196 to 259 s each on 16 vCPUs (AMD EPYC).", "RPBE points that relax a cluster, with the search for lower states (first steps chosen on PET-MAD-S v1.6.0, corrected to them), in the DFT code, 2 runs (68 atoms): 74 to 75 s each on 16 vCPUs (AMD EPYC).", "PBEsol points that relax a cluster, with the search for lower states (first steps chosen on PET-MAD-S v1.6.0, corrected to them), in the DFT code, 2 runs (68 atoms): 75 to 109 s each on 16 vCPUs (AMD EPYC).", "r²SCAN+rVV10 single points of a cluster lifted off its slab, with the search for lower states, in the DFT code, 2 runs (4 atoms): 62 to 172 s each on 8 vCPUs (AMD EPYC, Intel Xeon)."]}